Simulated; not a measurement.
{"material": "I-4 ZnAl₂Se₄(100) on P6₃mc InN(10-10)", "family": "junctions of semiconductors and insulators", "design": {"substrate": "InN", "film": "ZnAl2Se4", "fit": 1}, "method": "One abrupt interface between two stoichiometric slabs in vacuum, at 0 K, with the film strained to the substrate. Indices are on the axes of each space group's standard setting. Each crystal was relaxed beforehand in r²SCAN+rVV10 in VASP. The learned potential PET-MAD ranked its faces and endings, and with D3 chose the arrangement, and but for magnetic metals and some other magnets set the film's thinning and inner displacements and each slab's far face, which DFT holds as they are. r²SCAN+rVV10 in our DFT code (PAW, 480 eV, dipole correction) relaxed up to 6 Å on each side of the interface, and the same atoms of each slab alone, for up to three pairs of endings. The values are those of the pair with the highest work of separation less the cost of its two cuts, which is the potential's less what the bare slabs gain in DFT. Band edges are those of the unstrained bulk crystals in HSE06, plus any spin–orbit shift from r²SCAN in VASP, lined up by the atoms' potentials in each slab's middle, and followed to the interface along any field there.", "check_against_measurements": {"summary": "The valence offsets were compared with published measurements on 103 pairs, whatever face was measured, and the conduction offsets on 40, many of them derived from measured gaps. They were 0.91 and 0.93 eV off (root mean square). Half of the valence offsets were within 0.38 eV, but 19 missed by over 1 eV, and the worst by 3.9 eV. Sorted afterwards, those with a face that is said to be made neutral by a partly filled plane, or with a warning of a field, did no better than predicting no change, and those with a gap of over 6 eV were about 1.2 eV off. The work and the dipole are unchecked. About a fifth of the library was added after this comparison: most of its magnets, ordered alloys and semimetals, every crystal of over 24 atoms, and those with Pr, Nd or a noble gas.", "properties": {"valence offset": {"bar": "missed, with a mean error in a change of 0.92 eV, against a bar of 0.35 and 1.76 for predicting no change", "least_change_taken_as_resolved": "0.95 eV"}, "conduction offset": {"bar": "missed, with a mean error in a change of 0.70 eV, against a bar of 0.35 and 1.42 for predicting no change", "least_change_taken_as_resolved": "0.95 eV"}}}, "known_limit": "An outer plane is only partly filled on ZnAl₂Se₄(100) (which keeps Se₂ of a plane of Se₄). Such a face's bare levels may be far from a real surface's, and so may the line-up where the crystals hardly bond. The comparison with measurements didn't count these among its partly filled polar planes. Our DFT code often warns that a k-mesh, which is shifted off Γ, lacks the crystal's symmetry. For 107 bulk crystals with that warning, the HSE06 gaps were within 0.1 eV of VASP's. Its effect on the slabs is untested.", "warnings": ["Nothing tests whether the two crystals would react, or whether this interface could be grown. Other faces, endings or oxygen contents can give very different values."], "caution": "Some of these results are doubtful; see the notes after them.", "substrate": {"formula": "InN", "space_group": "P6_3mc", "lattice_lengths_A": [3.54, 3.54, 5.723], "face": "(10-10)", "cells_in_the_ending": 1, "outer_planes_before_relaxing": "InN, InN at 1.0 Å", "hse06_gap_eV": 0.68, "r2scan_rvv10_gap_without_spin_orbit_coupling_eV": 0.04, "spin_orbit_coupling_included": true, "bare_ionisation_energy_eV": 5.9, "bare_electron_affinity_eV": 5.21}, "film": {"formula": "ZnAl2Se4", "space_group": "I-4", "lattice_lengths_A": [5.543, 5.543, 10.852], "face": "(100)", "cells_in_the_ending": 1, "outer_planes_before_relaxing": "Se₂, ZnAl₂ at 1.5 Å, Se₄ at 2.8 Å", "note": "The lattice lengths are the unstrained crystal's, and the bare levels the strained film's.", "hse06_gap_eV": 3.23, "r2scan_rvv10_gap_without_spin_orbit_coupling_eV": 2.89, "spin_orbit_coupling_included": true, "bare_ionisation_energy_eV": 7.29, "bare_electron_affinity_eV": 4.06}, "fit": "1 cell of ZnAl₂Se₄(100) on 3 of InN(10-10), with [010] along [0001], in 60.8 Å² and 145 atoms; the film is strained by +3.2% and −2.1% in the plane and −0.1% along its normal", "values": {"valence_offset_eV": -0.24, "conduction_offset_eV": 2.31, "work_of_separation_J_per_m2": 0.77, "shortest_distance_across_A": 1.87, "interface_dipole_eV": 1.16, "alignment": "straddling (type I), with the lower conduction edge in InN and the higher valence edge in InN"}, "standard_errors": {}, "definitions": {"valence_offset_eV": "The film's valence edge less the substrate's.", "conduction_offset_eV": "The film's conduction edge less the substrate's.", "work_of_separation_J_per_m2": "The energy to part the interface into two relaxed slabs, with the film still strained.", "shortest_distance_across_A": "The shortest distance between an atom of the substrate and one of the film.", "interface_dipole_eV": "How far joining raises the film's levels against the substrate's, from where a common vacuum level puts them."}, "search": ["the learned potential PET-MAD, with D3's dispersion, relaxed 32 placings, and has a work of separation of 0.71 J/m² for this one", "InN ends, before relaxing and in one cell of its face, in InN, InN at 1.0 Å", "ZnAl₂Se₄ ends, before relaxing and in one cell of its face, in Se₂, ZnAl₂ at 1.5 Å, Se₄ at 2.8 Å"], "other_endings": [], "bonding": "shortest distance across 1.87 Å (Al–N, the film's atom first); contacts within 1.17 times their covalent radii and 0.7 Å of both atoms' shortest: Al–N 1.6 per nm² at 1.87 Å, Se–N 1.6 per nm² at 1.94 Å, Se–In 3.3 per nm² at 2.73 Å", "structure": {"cell_A": [[0.0, 5.723, 0.0], [-10.621, 0.0, 0.0], [0.0, 0.0, 57.6]], "symbols": "In N In N In N In N In N In N In N In N In N In N In N In N In N In N In N In N In N In N In N In N In N In N In N In N In N In N In N In N In N In N In N In N In N In N In N In N In N In N In N In N In N In N In N In N In N In N In N In N Se Se Zn Al Al Se Se Se Se Zn Al Al Se Se Se Se Zn Al Al Se Se Se Se Zn Al Al Se Se Se Se Zn Al Al Se Se Se Se Zn Al Al Se Se Se Se Zn Al Al Se Se", "substrate_atoms": 96, "positions_from_the_learned_potential_A": [[-5.31, 5.55, 7.35], [-5.31, 3.54, 7.06], [-7.08, 2.88, 7.99], [-7.08, 0.72, 8.08], [-3.54, 5.71, 10.18], [-3.54, 3.56, 10.11], [-5.31, 2.89, 11.13], [-5.31, 0.71, 11.14], [-5.31, 0.01, 13.18], [-5.31, 3.57, 13.18], [-7.08, 2.87, 14.2], [-7.08, 0.7, 14.2], [-3.54, 0.01, 16.25], [-3.54, 3.57, 16.25], [-5.31, 2.87, 17.27], [-5.31, 0.7, 17.27], [-5.31, 0.01, 19.32], [-5.31, 3.57, 19.32], [-7.08, 2.87, 20.34], [-7.08, 0.7, 20.34], [-3.54, 0.01, 22.38], [-3.54, 3.57, 22.38], [-5.31, 2.87, 23.4], [-5.31, 0.7, 23.4], [-5.31, 0.01, 25.43], [-5.28, 3.57, 25.43], [-7.09, 2.86, 26.34], [-7.06, 0.7, 26.46], [-3.4, 0.05, 28.41], [-3.5, 3.59, 28.53], [-5.34, 2.95, 29.35], [-5.21, 0.75, 29.46], [-1.77, 5.55, 7.35], [-1.77, 3.54, 7.06], [-3.54, 2.88, 7.99], [-3.54, 0.72, 8.08], [-0.0, 5.71, 10.18], [-0.0, 3.56, 10.11], [-1.77, 2.89, 11.13], [-1.77, 0.71, 11.14], [-1.77, 0.01, 13.18], [-1.77, 3.57, 13.18], [-3.54, 2.87, 14.2], [-3.54, 0.7, 14.2], [-0.0, 0.01, 16.25], [-0.0, 3.57, 16.25], [-1.77, 2.87, 17.27], [-1.77, 0.7, 17.27], [-1.77, 0.01, 19.32], [-1.77, 3.57, 19.32], [-3.54, 2.87, 20.34], [-3.54, 0.7, 20.34], [-0.0, 0.01, 22.38], [-0.0, 3.57, 22.38], [-1.77, 2.87, 23.4], [-1.77, 0.7, 23.4], [-1.73, 0.02, 25.43], [-1.76, 3.57, 25.45], [-3.52, 2.89, 26.46], [-3.52, 0.73, 26.42], [-10.61, 5.71, 28.63], [-0.07, 3.53, 28.61], [-1.78, 2.98, 29.93], [-1.79, 0.74, 29.74], [-8.85, 5.55, 7.35], [-8.85, 3.54, 7.06], [-0.0, 2.88, 7.99], [-0.0, 0.72, 8.08], [-7.08, 5.71, 10.18], [-7.08, 3.56, 10.11], [-8.85, 2.89, 11.13], [-8.85, 0.71, 11.14], [-8.85, 0.01, 13.18], [-8.85, 3.57, 13.18], [-10.62, 2.87, 14.2], [-10.62, 0.7, 14.2], [-7.08, 0.01, 16.25], [-7.08, 3.57, 16.25], [-8.85, 2.87, 17.27], [-8.85, 0.7, 17.27], [-8.85, 0.01, 19.32], [-8.85, 3.57, 19.32], [-10.62, 2.87, 20.34], [-10.62, 0.7, 20.34], [-7.08, 0.01, 22.38], [-7.08, 3.57, 22.38], [-8.85, 2.87, 23.4], [-8.85, 0.7, 23.4], [-8.87, 0.02, 25.47], [-8.9, 3.56, 25.45], [-0.03, 2.86, 26.53], [-0.02, 0.69, 26.54], [-7.14, 0.0, 28.51], [-7.09, 3.58, 28.35], [-8.85, 2.72, 29.32], [-8.84, 0.65, 29.52], [-7.13, 0.49, 50.54], [-4.35, 3.26, 50.43], [-7.9, 5.07, 48.69], [-3.53, 4.34, 48.61], [-5.79, 1.82, 49.22], [-1.64, 3.29, 47.65], [-9.79, 0.48, 47.59], [-4.48, 0.48, 47.59], [-6.96, 3.2, 47.54], [-3.03, 1.84, 46.17], [-8.41, 1.87, 46.19], [-0.4, 4.73, 46.17], [-6.98, 0.44, 44.87], [-4.46, 3.33, 44.8], [-9.79, 3.22, 44.78], [-1.67, 0.43, 44.72], [-8.36, 4.71, 43.42], [-3.08, 4.72, 43.41], [-5.72, 1.85, 43.4], [-1.66, 3.29, 42.1], [-9.77, 0.47, 42.04], [-4.48, 0.36, 42.01], [-6.98, 3.29, 41.95], [-3.05, 1.85, 40.65], [-8.39, 1.86, 40.64], [-0.41, 4.72, 40.63], [-6.97, 0.43, 39.33], [-4.46, 3.33, 39.27], [-9.79, 3.22, 39.24], [-1.67, 0.43, 39.19], [-8.36, 4.71, 37.89], [-3.08, 4.72, 37.88], [-5.72, 1.85, 37.87], [-1.68, 3.31, 36.52], [-9.91, 0.42, 36.56], [-4.39, 0.4, 36.48], [-7.01, 3.29, 36.43], [-3.04, 1.88, 34.99], [-8.55, 1.87, 35.27], [-0.51, 4.74, 35.02], [-6.94, 0.45, 34.24], [-4.25, 3.35, 33.59], [-9.85, 3.18, 33.7], [-1.55, 0.49, 33.47], [-7.98, 4.49, 33.05], [-2.21, 5.39, 31.21], [-5.62, 1.74, 32.74], [-4.78, 0.02, 31.19], [-7.12, 3.02, 31.42]], "relaxed_positions_A": [[-5.31, 5.55, 7.35], [-5.31, 3.54, 7.06], [-7.08, 2.88, 7.99], [-7.08, 0.72, 8.08], [-3.54, 5.71, 10.18], [-3.54, 3.56, 10.11], [-5.31, 2.89, 11.13], [-5.31, 0.71, 11.14], [-5.31, 0.01, 13.18], [-5.31, 3.57, 13.18], [-7.08, 2.87, 14.2], [-7.08, 0.7, 14.2], [-3.54, 0.01, 16.25], [-3.54, 3.57, 16.25], [-5.31, 2.87, 17.27], [-5.31, 0.7, 17.27], [-5.31, 0.01, 19.32], [-5.31, 3.57, 19.32], [-7.08, 2.87, 20.34], [-7.08, 0.7, 20.34], [-3.54, 0.01, 22.38], [-3.54, 3.57, 22.38], [-5.31, 2.87, 23.4], [-5.31, 0.7, 23.4], [-5.31, 0.01, 25.44], [-5.28, 3.57, 25.43], [-7.09, 2.87, 26.35], [-7.06, 0.71, 26.45], [-3.41, 0.05, 28.42], [-3.51, 3.59, 28.54], [-5.34, 2.95, 29.37], [-5.21, 0.76, 29.45], [-1.77, 5.55, 7.35], [-1.77, 3.54, 7.06], [-3.54, 2.88, 7.99], [-3.54, 0.72, 8.08], [-0.0, 5.71, 10.18], [-0.0, 3.56, 10.11], [-1.77, 2.89, 11.13], [-1.77, 0.71, 11.14], [-1.77, 0.01, 13.18], [-1.77, 3.57, 13.18], [-3.54, 2.87, 14.2], [-3.54, 0.7, 14.2], [0.0, 0.01, 16.25], [0.0, 3.57, 16.25], [-1.77, 2.87, 17.27], [-1.77, 0.7, 17.27], [-1.77, 0.01, 19.32], [-1.77, 3.57, 19.32], [-3.54, 2.87, 20.34], [-3.54, 0.7, 20.34], [0.0, 0.01, 22.38], [0.0, 3.57, 22.38], [-1.77, 2.87, 23.4], [-1.77, 0.7, 23.4], [-1.73, 0.01, 25.43], [-1.76, 3.57, 25.45], [-3.52, 2.89, 26.47], [-3.52, 0.73, 26.42], [-10.62, 5.71, 28.64], [-0.06, 3.53, 28.6], [-1.79, 2.97, 29.91], [-1.8, 0.75, 29.74], [-8.85, 5.55, 7.35], [-8.85, 3.54, 7.06], [0.0, 2.88, 7.99], [-0.0, 0.72, 8.08], [-7.08, 5.71, 10.18], [-7.08, 3.56, 10.11], [-8.85, 2.89, 11.13], [-8.85, 0.71, 11.14], [-8.85, 0.01, 13.18], [-8.85, 3.57, 13.18], [-10.62, 2.87, 14.2], [-10.62, 0.7, 14.2], [-7.08, 0.01, 16.25], [-7.08, 3.57, 16.25], [-8.85, 2.87, 17.27], [-8.85, 0.7, 17.27], [-8.85, 0.01, 19.32], [-8.85, 3.57, 19.32], [-10.62, 2.87, 20.34], [-10.62, 0.7, 20.34], [-7.08, 0.01, 22.38], [-7.08, 3.57, 22.38], [-8.85, 2.87, 23.4], [-8.85, 0.7, 23.4], [-8.88, 0.02, 25.48], [-8.91, 3.57, 25.44], [-0.03, 2.86, 26.53], [-0.02, 0.69, 26.54], [-7.13, 0.0, 28.52], [-7.1, 3.58, 28.34], [-8.84, 2.72, 29.33], [-8.85, 0.65, 29.52], [-7.13, 0.49, 50.55], [-4.35, 3.26, 50.45], [-7.9, 5.07, 48.71], [-3.53, 4.34, 48.62], [-5.79, 1.82, 49.24], [-1.64, 3.29, 47.66], [-9.79, 0.48, 47.6], [-4.48, 0.48, 47.6], [-6.95, 3.2, 47.55], [-3.02, 1.84, 46.18], [-8.4, 1.87, 46.2], [-0.39, 4.73, 46.18], [-6.98, 0.44, 44.88], [-4.46, 3.33, 44.82], [-9.78, 3.22, 44.79], [-1.66, 0.43, 44.74], [-8.36, 4.71, 43.43], [-3.07, 4.72, 43.43], [-5.72, 1.85, 43.42], [-1.66, 3.29, 42.11], [-9.77, 0.47, 42.05], [-4.47, 0.35, 42.02], [-6.97, 3.29, 41.97], [-3.05, 1.85, 40.67], [-8.38, 1.86, 40.66], [-0.41, 4.72, 40.65], [-6.97, 0.43, 39.34], [-4.46, 3.33, 39.28], [-9.78, 3.22, 39.25], [-1.66, 0.43, 39.2], [-8.36, 4.71, 37.9], [-3.07, 4.72, 37.89], [-5.72, 1.85, 37.88], [-1.67, 3.31, 36.54], [-9.91, 0.42, 36.56], [-4.4, 0.39, 36.49], [-7.01, 3.29, 36.45], [-3.03, 1.89, 35.01], [-8.54, 1.87, 35.28], [-0.51, 4.74, 35.02], [-6.93, 0.44, 34.25], [-4.23, 3.35, 33.58], [-9.85, 3.18, 33.71], [-1.56, 0.48, 33.47], [-7.99, 4.51, 33.05], [-2.2, 5.4, 31.22], [-5.62, 1.74, 32.75], [-4.81, 0.01, 31.2], [-7.13, 3.02, 31.43]], "largest_force_eV_per_A": 0.048}, "notes_on_the_results": {"warnings": ["r²SCAN all but closes InN's gap, so its edges are less sure.", "The joined cell has rearranged, moving an atom of Al in ZnAl₂Se₄ by 1.6 Å, and another search could end elsewhere."]}, "run_times": ["structure search with the learned potential PET-MAD and D3 (145 atoms): 298 s on 16 vCPUs (AMD EPYC).", "r²SCAN+rVV10 potentials and edges of a bulk crystal in our DFT code, 2 runs (4 to 7 atoms): 4 to 7 s each on 16 vCPUs (AMD EPYC).", "HSE06 band edges of a bulk crystal in our DFT code, 2 runs (4 to 7 atoms): 6 to 12 s each on 16 vCPUs (AMD EPYC).", "r²SCAN+rVV10 relaxation of a slab in our DFT code, 3 runs (49 to 145 atoms): 43 to 461 s each on 16 vCPUs (AMD EPYC, Intel Xeon).", "r²SCAN+rVV10 single point of a slab in our DFT code, 3 runs (49 to 145 atoms): 28 to 186 s each on 16 vCPUs (AMD EPYC, Intel Xeon)."]}